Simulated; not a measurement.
{"formula": "Ni5GeTe2", "space_group": "I4/mmm", "property": "orbital make-up of the electronic states", "method": {"name": "r²SCAN+rVV10, with Löwdin's projections of the states", "program": "our DFT code", "known_error": "In our tests on 61 crystals, our DFT code and VASP agreed within 0.05 eV on a centre and 1 point on a share nine times in ten, but another choice of orbitals often changes a share by 10 to 60% of itself, and typically moves a centre by 0.1 eV, or by 0.3 for an early metal's d and 0.7 for a metal's p."}, "notes": ["Our DFT code projects the states on free atoms' orbitals, made orthogonal by Löwdin's method, and our own script averages over energy, so counts and shares are approximate.", "A shell's centre is the mean energy of the middle 80% of its filled states, over all its element's atoms, and its marks are the means around their 10% and 90% points. Its count includes its share of the bonds, so a formally empty shell has one too.", "Energies are from the Fermi level, and states are counted down to −12 eV, or −17 for Ge 4s, Ge 4p, Te 5s and Te 5p. A shell may have gaps between its marks, so its centre is a mean and needn't be a level. Weight in a distant band can pull a mark far out, and the centre too.", "Densities of states are of both spins, and are converged to about 5%, except beside narrow peaks and in dips. Those at the Fermi level are averaged over about 0.1 eV, so beside a steep edge they take in its tail.", "The rest of the states lies in shells that aren't named, such as most elements' outer s, or in no orbital, as between the atoms. Most metals' empty p shells aren't projected on, so their neighbours' counts and shares take in part of that weight.", "These states are calculated without spin–orbit coupling, which would split Te 5p."], "caution": "The crystal's structure or ground state is in some doubt; see the notes after the results.", "structure": {"cell": {"a": 3.64, "c": 19.217}, "sites": [["Ni", "2a", 0, 0, 0], ["Ni", "8g", 0, 0.5, 0.0868], ["Ge", "2b", 0, 0, 0.5], ["Te", "4e", 0, 0, 0.175]], "relaxed_in": "r²SCAN+rVV10", "starting_structure": "a guess, made by putting other elements into another crystal's structure, and relaxing or resizing it with learned potentials"}, "values": {"filled_shells": {"Ni 3d": {"electrons_per_atom": 8.9, "centre_eV": -2.27, "lower_mark_eV": -4.2, "upper_mark_eV": -1.0}, "Ge 4s": {"electrons_per_atom": 1.5, "centre_eV": -10.26, "lower_mark_eV": -11.5, "upper_mark_eV": -4.3}, "Ge 4p": {"electrons_per_atom": 3.2, "centre_eV": -5.09, "lower_mark_eV": -7.0, "upper_mark_eV": -2.4}, "Te 5s": {"electrons_per_atom": 1.9, "centre_eV": -12.06, "lower_mark_eV": -13.2, "upper_mark_eV": -6.9}, "Te 5p": {"electrons_per_atom": 4.3, "centre_eV": -3.91, "lower_mark_eV": -6.1, "upper_mark_eV": -1.1}}, "states_at_the_fermi_level_per_eV_per_atom": 0.49, "mean_states_per_eV_per_atom_in_ranges_from_the_fermi_level": {"−1.5 to 0 eV": 1.17, "−0.3 to 0 eV": 0.41, "0 to 0.3 eV": 0.64, "0 to 1.5 eV": 0.54}, "shares_at_the_fermi_level_percent": {"Ni 3d": 69, "Te 5p": 22, "Ge 4p": 6, "the rest": 4}, "states_at_the_fermi_level_per_eV_per_atom_of_its_element": {"Ni 3d": 0.53, "Ge 4s": 0.006, "Ge 4p": 0.22, "Te 5s": 0.004, "Te 5p": 0.42}}, "ground_state": {"method": "r²SCAN+rVV10", "program": "our DFT code", "energy_above_hull_meV_per_atom": 0, "magnetic_order": "antiferromagnetic", "kind_of_order_is_decided_in_this_method": false}, "notes_on_the_results": {"notes": ["Within 1.5 eV of the Fermi level the density of states, per eV and atom and averaged over about 0.1 eV, is highest (2.56) at −1.20 eV. It stays above half of that from −2.12 to −1.07 eV, which reaches beyond those 1.5 eV. Within 1.5 eV of the Fermi level it is lowest (0.19) at the upper end of that range.", "The remaining notes are on the crystal's structure and ground state.", "The magnetic order is undecided, since the lowest states are too close to rank with confidence. Only some starts reach its moments, and DFT often gives such a metal moments that the real one lacks, so this one's may not be real.", "The moments vanish in a run with spin–orbit coupling, so the magnetic order that is given may exist only without it."]}, "run_times": {"this_property": ["Our DFT code, r²SCAN+rVV10 single point with density of states (8 atoms, 10×10×10 k-mesh, 18×18×18 k-mesh for the density of states, spin-polarised): 2.2 min on 16 vCPUs (AMD EPYC)."]}}